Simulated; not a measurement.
{"material": "Pmc2₁ ScAlN₂(010) [wurtzite (10-10)] on P4₂/mnm SnO₂(100)", "family": "junctions of semiconductors and insulators", "design": {"substrate": "SnO2", "film": "ScAlN2", "fit": 1}, "method": "One abrupt interface between two stoichiometric slabs in vacuum, at 0 K, with the film strained to the substrate. Indices are on the axes of each space group's standard setting. Each crystal was relaxed beforehand in r²SCAN+rVV10 in VASP. The learned potential PET-MAD ranked its faces and endings, and with D3 chose the arrangement, and but for magnetic metals and some other magnets set the film's thinning and inner displacements and each slab's far face, which DFT holds as they are. r²SCAN+rVV10 in our DFT code (PAW, 480 eV, dipole correction) relaxed up to 6 Å on each side of the interface, and the same atoms of each slab alone, for up to three pairs of endings. The values are those of the pair with the highest work of separation less the cost of its two cuts, which is the potential's less what the bare slabs gain in DFT. Band edges are those of the unstrained bulk crystals in HSE06, plus any spin–orbit shift from r²SCAN in VASP, lined up by the atoms' potentials in each slab's middle, and followed to the interface along any field there.", "check_against_measurements": {"summary": "The valence offsets were compared with published measurements on 103 pairs, whatever face was measured, and the conduction offsets on 40, many of them derived from measured gaps. They were 0.91 and 0.93 eV off (root mean square). Half of the valence offsets were within 0.38 eV, but 19 missed by over 1 eV, and the worst by 3.9 eV. Sorted afterwards, those with a face that is said to be made neutral by a partly filled plane, or with a warning of a field, did no better than predicting no change, and those with a gap of over 6 eV were about 1.2 eV off. The work and the dipole are unchecked. About a fifth of the library was added after this comparison: most of its magnets, ordered alloys and semimetals, every crystal of over 24 atoms, and those with Pr, Nd or a noble gas.", "properties": {"valence offset": {"bar": "missed, with a mean error in a change of 0.92 eV, against a bar of 0.35 and 1.76 for predicting no change", "least_change_taken_as_resolved": "0.95 eV"}, "conduction offset": {"bar": "missed, with a mean error in a change of 0.70 eV, against a bar of 0.35 and 1.42 for predicting no change", "least_change_taken_as_resolved": "0.95 eV"}}}, "warnings": ["Under this face, ScAlN₂'s ordered cell has planes with unlike shares of Sc and Al, where a random alloy's are alike. So its bare levels and the values belong to this ordering and ending, and needn't be the alloy's.", "ScAlN₂ is a small ordered cell, which stands for a crystal whose mixed atoms are usually disordered. Its gap and band edges may differ from a random one's by a few tenths of an eV.", "Nothing tests how far the two crystals would react in time, or whether this interface could be grown. Other faces, endings or oxygen contents can give very different values."], "caution": "Some of these results are doubtful; see the notes after them.", "substrate": {"formula": "SnO2", "space_group": "P4_2/mnm", "lattice_lengths_A": [4.752, 4.752, 3.205], "face": "(100)", "cells_in_the_ending": 1, "outer_planes_before_relaxing": "O, Sn at 0.9 Å, O at 1.8 Å, O at 2.4 Å", "on_the_relaxed_bare_face": "each element's outermost atom lies at a depth of 0.0 Å for O and 1.0 Å for Sn", "hse06_gap_eV": 2.85, "r2scan_rvv10_gap_without_spin_orbit_coupling_eV": 1.75, "spin_orbit_coupling_included": true, "bare_ionisation_energy_eV": 9.28, "bare_electron_affinity_eV": 6.43}, "film": {"formula": "ScAlN2", "space_group": "Pmc2_1", "lattice_lengths_A": [3.322, 5.916, 4.934], "face": "(010)", "cells_in_the_ending": 1, "outer_planes_before_relaxing": "ScN, AlN at 1.0 Å, AlN at 2.8 Å", "on_the_relaxed_bare_face": "each element's outermost atom lies at a depth of 0.0 Å for Sc, 0.0 Å for N and 1.0 Å for Al", "note": "The lattice lengths are the unstrained crystal's, and the bare levels the strained film's.", "hse06_gap_eV": 4.21, "r2scan_rvv10_gap_without_spin_orbit_coupling_eV": 3.37, "spin_orbit_coupling_included": false, "bare_ionisation_energy_eV": 4.65, "bare_electron_affinity_eV": 0.44}, "fit": "1 cell of ScAlN₂(010) on 1 of SnO₂(100), with [100] along [001], in 15.2 Å² and 56 atoms; the film is strained by −3.5% and −3.7% in the plane and +3.6% along its normal", "values": {"valence_offset_eV": 1.55, "conduction_offset_eV": 2.91, "work_of_separation_J_per_m2": 3.27, "shortest_distance_across_A": 2.18, "interface_dipole_eV": -3.08, "alignment": "staggered (type II), with the lower conduction edge in SnO₂ and the higher valence edge in ScAlN₂"}, "standard_errors": {}, "definitions": {"valence_offset_eV": "The film's valence edge less the substrate's.", "conduction_offset_eV": "The film's conduction edge less the substrate's.", "work_of_separation_J_per_m2": "The energy to part the interface into two relaxed slabs, with the film still strained.", "shortest_distance_across_A": "The shortest distance between an atom of the substrate and one of the film.", "interface_dipole_eV": "How far joining raises the film's levels against the substrate's, from where a common vacuum level puts them."}, "search": ["the learned potential PET-MAD, with D3's dispersion, relaxed 32 placings, and has a work of separation of 3.23 J/m² for this one", "SnO₂ ends, before relaxing and in one cell of its face, in O, Sn at 0.9 Å, O at 1.8 Å, O at 2.4 Å", "ScAlN₂ ends, before relaxing and in one cell of its face, in ScN, AlN at 1.0 Å, AlN at 2.8 Å", "ScAlN₂'s indices are on its ordered cell's axes, and its (010) is the (10-10) face of its parent wurtzite"], "other_endings": [], "bonding": "shortest distance across 2.18 Å (N–Sn, the film's atom first); contacts within 1.17 times their covalent radii and 0.7 Å of both atoms' shortest: N–Sn 6.6 per nm² at 2.18 Å, Sc–O 13.1 per nm² at 2.27 Å", "structure": {"cell_A": [[3.205, 0.0, 0.0], [0.0, 4.752, 0.0], [0.0, 0.0, 56.0]], "symbols": "O Sn O O Sn O O Sn O O Sn O O Sn O O Sn O O Sn O O Sn O Sc N Al N N Al N Sc Sc N Al N N Al N Sc Sc N Al N N Al N Sc Sc N Al N N Al N Sc", "substrate_atoms": 24, "positions_from_the_learned_potential_A": [[3.2, 1.73, 7.04], [1.6, 2.32, 8.07], [0.0, 3.43, 8.93], [1.6, 0.97, 9.59], [3.2, 0.01, 10.47], [1.6, 3.82, 11.38], [0.0, 1.45, 11.93], [1.6, 2.38, 12.84], [0.0, 3.3, 13.77], [1.6, 0.92, 14.3], [0.0, 0.0, 15.22], [1.6, 3.83, 16.14], [0.0, 1.45, 16.67], [1.6, 2.38, 17.6], [0.0, 3.3, 18.52], [1.6, 0.92, 19.05], [0.0, 0.0, 19.97], [1.6, 3.81, 20.87], [3.2, 1.41, 21.49], [1.6, 2.39, 22.34], [3.2, 3.37, 23.18], [1.6, 1.0, 23.92], [3.2, 4.74, 24.71], [1.6, 3.48, 25.41], [1.57, 0.38, 48.96], [1.58, 3.03, 48.94], [3.18, 2.7, 48.0], [3.18, 0.77, 47.84], [3.18, 3.14, 46.17], [3.18, 0.27, 46.04], [1.58, 0.59, 45.05], [1.58, 2.76, 45.0], [1.58, 0.39, 42.91], [1.58, 2.96, 42.86], [3.18, 2.65, 41.85], [3.18, 0.76, 41.72], [3.18, 3.14, 40.06], [3.18, 0.27, 39.93], [1.58, 0.59, 38.93], [1.58, 2.76, 38.88], [1.58, 0.39, 36.78], [1.58, 2.96, 36.73], [3.18, 2.65, 35.72], [3.18, 0.76, 35.59], [3.18, 3.14, 33.93], [3.18, 0.27, 33.8], [1.58, 0.59, 32.8], [1.58, 2.76, 32.75], [0.0, 0.42, 30.91], [0.0, 2.91, 30.92], [1.6, 2.63, 29.81], [1.6, 0.74, 29.65], [1.6, 3.14, 28.08], [1.6, 0.26, 27.84], [0.0, 0.63, 26.81], [3.2, 2.77, 26.83]], "relaxed_positions_A": [[3.2, 1.73, 7.04], [1.6, 2.32, 8.07], [0.0, 3.43, 8.93], [1.6, 0.97, 9.59], [3.2, 0.01, 10.47], [1.6, 3.82, 11.38], [0.0, 1.45, 11.93], [1.6, 2.38, 12.84], [0.0, 3.3, 13.77], [1.6, 0.92, 14.3], [0.0, 0.0, 15.22], [1.6, 3.83, 16.14], [0.0, 1.45, 16.67], [1.6, 2.38, 17.6], [0.0, 3.3, 18.52], [1.6, 0.92, 19.05], [0.0, 0.0, 19.97], [1.6, 3.8, 20.85], [3.2, 1.41, 21.48], [1.6, 2.39, 22.34], [3.2, 3.39, 23.16], [1.6, 1.01, 23.91], [3.2, 4.73, 24.71], [1.6, 3.47, 25.38], [1.59, 0.36, 48.95], [1.59, 3.01, 48.93], [3.19, 2.68, 47.99], [3.19, 0.75, 47.82], [3.19, 3.11, 46.16], [3.19, 0.25, 46.02], [1.59, 0.57, 45.04], [1.59, 2.74, 44.99], [1.59, 0.36, 42.9], [1.59, 2.94, 42.84], [3.19, 2.63, 41.84], [3.19, 0.74, 41.71], [3.19, 3.12, 40.05], [3.19, 0.25, 39.92], [1.59, 0.57, 38.92], [1.59, 2.74, 38.86], [1.59, 0.36, 36.77], [1.59, 2.94, 36.71], [3.19, 2.63, 35.71], [3.19, 0.74, 35.58], [3.19, 3.12, 33.92], [3.19, 0.25, 33.79], [1.59, 0.57, 32.79], [1.59, 2.74, 32.73], [-0.0, 0.39, 30.9], [-0.0, 2.91, 30.9], [1.6, 2.61, 29.8], [1.6, 0.72, 29.64], [1.6, 3.11, 28.05], [1.6, 0.24, 27.85], [-0.0, 0.61, 26.8], [3.2, 2.75, 26.82]], "largest_force_eV_per_A": 0.056}, "notes_on_the_results": {"warnings": ["The slab of ScAlN₂ carries a field, by which its levels are put 0.25 eV lower at the interface than in its middle. The values are less sure for that.", "The joined cell has rearranged, moving an atom of N in ScAlN₂ by 1.6 Å, and another search could end elsewhere.", "Alone, the slab of ScAlN₂ has rearranged, moving an atom of N by 1.6 Å, much as in the joined cell. Its bare levels are that slab's, and the work is measured against it."]}, "run_times": ["structure search with the learned potential PET-MAD and D3 (56 atoms): 80 s on 16 vCPUs (AMD EPYC).", "r²SCAN+rVV10 potentials and edges of a bulk crystal in our DFT code, 2 runs (6 to 8 atoms): 4 to 6 s each on 16 vCPUs (AMD EPYC, Intel Xeon).", "HSE06 band edges of a bulk crystal in our DFT code, 2 runs (6 to 8 atoms): 5 s each on 16 vCPUs (AMD EPYC).", "r²SCAN+rVV10 relaxation of a slab in our DFT code, 3 runs (24 to 56 atoms): 21 to 132 s each on 16 vCPUs (AMD EPYC).", "r²SCAN+rVV10 single point of a slab in our DFT code, 3 runs (24 to 56 atoms): 19 to 60 s each on 16 vCPUs (AMD EPYC, Intel Xeon)."]}